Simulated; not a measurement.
{"what": "One Ar atom of 50 eV hits Si(100)-(2×1), with one Br on each dimer atom, along the normal, as an ion from a plasma would", "aimed_at": "a point 0.1 Å from the highest atom, which is Br", "series": "Other records change one of the energy, the projectile, the angle, the aim and the surface.", "method": "Born–Oppenheimer dynamics on r²SCAN forces from plane-wave PAW DFT in VASP, at a cutoff of 400 eV, with the PAW files Si_GW, H_GW, Br_GW and Ar_GW, the Γ point, Gaussian smearing of 0.08 eV and no dipole correction. Our script moved the atoms by velocity Verlet, with a varying time step. The slab was relaxed in r²SCAN, to forces of 0.04 eV/Å, and starts at rest, with no thermal or zero-point motion. The Ar arrives as a neutral atom with 50 eV far from the surface, and stands for an ion that has been neutralised on its way in. The atoms at the slab's back are on weak springs, with friction and a mass of at least 16 daltons, so that they take up the shock as a deep solid would. Atoms over 6.1 Å to the side of the first contact have a weaker friction, which takes up what would have spread sideways, unless the projectile has touched them or they're off their sites. Spin-polarised states are tried as atoms come loose. They're also tried every 70 steps while a bond is broken. If a trial's state is lower, and the atom or group that gains the moment is loose, that gets the difference back as motion, having been pulled back by too high a state. Otherwise the difference is lost. Whatever comes clear of the slab is taken out of the cell, and its energy is corrected for the rest of its way by calculating it and the slab apart. The run ends 60 fs after the last atom had 1 eV or was on its way out, or at a limit of time or steps. It goes on for up to 510 fs after the hardest collision while a halogen, or a projectile heavier than He, is driven in and most of the energy is potential, since it may then rebound. If a bond has changed, an atom other than H is over 2 Å from its place, or the slab has gained or lost an atom, it's then relaxed with its back held, which is a sudden quench.", "surface": "The slab was cut from the bulk crystal, with 7 atomic layers and an H-capped back. The lowest 2 layers and their H are held. For this impact it was repeated sideways, to 2 times the area and thickened by 2.7 Å of its crystal. The cell is Si₁₄₄Br₁₆H₃₂, over 236 Å², and 13.7 Å thick. Here only 64 atoms count as its back, and the rest are free.", "known_errors": "This is one trajectory, and no yield or mean. The first collision changes smoothly with the aim and the energy, but what leaves and what damage stays can change wholly with a shift of a few tenths of an Å, as a real surface's vibrations would bring. The surface is undamaged, where one under a plasma is soon disordered. The electrons stay in their ground state, so an ion's neutralisation energy and any heating of the electrons are left out. The usual cells' sizes and frictions were tested with the learned potential NEP89 and a ZBL repulsion, on 780 impacts of Ar at 25 to 75 eV on 13 surfaces, against cells of about 800 to 1,500 atoms, which for the amorphous ones were wider but no deeper. The projectile's fate was the same in 97%, and the energy that it kept differed by a mean 0.4% of the impact's. Where either cell lost an atom off its top, both lost as many in about 70%. The counts of broken bonds differed by 28% of their mean. This sort of impact hasn't been checked against measurements.", "depths": "Depths count down from the host's top, which is the highest atom of its own elements in the slab at rest, outside any loose molecule, and are negative above that. Bonds are judged by distance.", "first_atoms_near_the_line_of_flight_in_r²SCAN": [{"atom": "Br", "depth_Å": -2.1, "off_the_line_by_Å": 0.1, "bonded_to": "1 Si", "its_shortest_bond_Å": 2.22, "Bader_charge_e": -0.65}, {"atom": "Si", "depth_Å": 0.01, "off_the_line_by_Å": 0.7, "bonded_to": "3 Si and 1 Br", "its_shortest_bond_Å": 2.22, "Bader_charge_e": 0.57}, {"atom": "Si", "depth_Å": 1.21, "off_the_line_by_Å": 1.83, "bonded_to": "4 Si", "its_shortest_bond_Å": 2.35}, {"atom": "Si", "depth_Å": 3.84, "off_the_line_by_Å": 1.94, "bonded_to": "4 Si", "its_shortest_bond_Å": 2.37}], "outcome_in_r²SCAN": "The Ar is reflected, and keeps 8.21 eV (16.4% of its energy). Nothing else leaves within 607 fs. Once relaxed, atoms of the slab that have moved by over 1 Å: 6 Si and 2 Br (the deepest began 5.3 Å beneath the host's top), of which 5 took a like atom's place. The furthest move is 6.43 Å. Bonds between its remaining atoms that are broken: 15 Si–Si and 1 Si–Br. New ones: 14 Si–Si and 2 Si–Br (2.29 to 2.48 Å).", "the_trajectory_in_r²SCAN": {"fs": 607, "steps": 240, "the_projectile's_greatest_depth_Å": -3.27, "its_closest_approaches_Å": {"Br": 1.35}, "falls_to_a_lower_electronic_state": ["0.12 eV at 100 fs"], "what_came_clear": [{"what": "Ar", "through": "the top", "clear_after_fs": 52, "kinetic_energy_far_away_eV": 8.21, "degrees_from_the_normal": 16, "turned_by_degrees": 164, "cost_of_the_rest_of_its_way_when_taken_out_eV": 0.02}], "greatest_kinetic_energy_of_one_of_the_slab's_atoms_eV": {"Si": {"in_the_trajectory": 16.74, "from_a_head-on_collision_of_two_free_atoms": 48.48}, "Br": {"in_the_trajectory": 33.93, "from_a_head-on_collision_of_two_free_atoms": 44.44}}, "where_the_energy_is_at_the_end_eV": {"the_motion_of_all_that_left": 8.21, "the_motion_of_all_that_stayed": 9.77, "potential_energy": 16.38, "taken_up_by_friction": 15.82, "lost_in_changes_of_electronic_state": 0.12, "lost_by_the_total's_error": -0.3}, "some_steps": {"columns": ["fs", "the projectile's depth, Å", "its kinetic energy, eV", "its nearest atom, Å", "the slab's kinetic energy, eV", "the potential energy, eV"], "rows": [[0.8, -5.97, 50.01, "Br 3.88", 0.0, -0.01], [5.0, -5.32, 49.98, "Br 3.23", 0.0, 0.03], [9.2, -4.67, 49.33, "Br 2.58", 0.0, 0.69], [13.5, -4.02, 44.3, "Br 1.94", 0.08, 5.64], [19.5, -3.32, 6.62, "Br 1.35", 8.85, 34.94], [33.1, -3.81, 8.13, "Br 2.96", 35.44, 6.73], [43.5, -4.44, 8.24, "Br 4.08", 36.6, 5.44], [83.9, null, null, null, 23.49, 18.52], [588.8, null, null, null, 8.33, 18.44]]}}, "the_hardest_collision": {"about": "The step with the greatest force on the projectile, before anything had left. Its potential energy counts from the slab at rest and the projectile far away, and is a single point in each method on r²SCAN's structures. ", "fs": 19.5, "depth_Å": -3.32, "nearest_atom": "Br", "distance_Å": 1.35, "r²SCAN_force_eV_per_Å": 120.6, "the_projectile's_kinetic_energy_eV": 6.62, "potential_energy_eV": {"r²SCAN": 34.94, "r²SCAN+rVV10": 34.82, "PBEsol": 33.77, "RPBE": 35.04}, "the_methods'_spread": "1.27 eV, which is 3% of the impact's energy"}, "afterwards": {"about": "The slab was relaxed in r²SCAN to forces of 0.06 eV/Å, which can leave a few tenths of an eV of strain. The lasting energy is that of this slab, and of each atom or group that was taken out, relaxed and at rest, over the untouched slab's and the free projectile's. The other methods' are single points on r²SCAN's structures. One k-point couples the damage to its periodic images, so each method's value includes +0.41 eV, by which a shifted 2×2 mesh changes r²SCAN's on the same structures.", "lasting_energy_eV (negative is downhill)": {"r²SCAN": 7.02, "r²SCAN+rVV10": 6.88, "PBEsol": 5.9, "RPBE": 6.74}, "methods_on_its_sign": "they agree", "starting_places_with_no_like_atom_within_1_Å": "1 Si and 2 Br", "the_furthest_moves_of_over_1_Å": ["Br from -0.09 -0.04 2.10 to -1.77 0.13 -4.11", "Si from 0.42 -0.55 -0.01 to 1.35 -1.55 -4.02", "Si from -0.10 -0.02 -5.29 to 0.83 1.26 -1.87", "Si from -0.08 2.67 -2.45 to 0.75 1.88 0.39", "Si from 1.28 -1.41 -4.02 to 0.15 -0.40 -5.60", "Si from 1.35 1.24 -1.21 to 0.40 -0.39 -0.20", "Si from -1.44 1.31 -3.84 to -0.56 2.78 -3.06", "Br from 2.63 2.67 2.10 to 3.60 2.63 2.56"]}, "starting_structure": {"about": "36 atoms at and beneath the first contact, relaxed in r²SCAN. All places are in Cartesian Å, with x and y from the aim, and z from the host's top. The line of flight crosses x = y = 0 at z = 2.09.", "cell": [[10.872, 10.872, 0.0], [-10.872, 10.872, 0.0], [0.0, 0.0, 27.7]], "r²SCAN_gap_on_these_k-points_eV": 1.2, "atoms": ["Br -0.09 -0.04 2.10", "Br 2.63 2.67 2.10", "Br 2.65 -2.77 2.10", "Br -2.79 2.66 2.10", "Br -2.80 -2.76 2.10", "Br 5.37 -0.06 2.10", "Br -0.07 5.38 2.10", "Br -0.07 -5.49 2.10", "Br -5.51 -0.06 2.10", "Si 0.42 -0.55 -0.01", "Si 2.13 -2.26 0.00", "Si 3.14 2.17 -0.01", "Si -2.29 -3.27 -0.01", "Si -3.30 3.18 0.00", "Si 4.85 0.46 0.00", "Si -0.58 -4.98 0.00", "Si -0.58 5.89 0.00", "Si 3.93 -1.34 -1.20", "Si 1.21 -4.06 -1.20", "Si -1.51 4.10 -1.20", "Si -4.22 1.38 -1.20", "Si 1.35 1.24 -1.21", "Si -1.37 -1.47 -1.21", "Si 4.06 3.96 -1.21", "Si -4.09 -4.19 -1.21", "Si -0.08 2.67 -2.45", "Si -2.80 -0.04 -2.45", "Si 2.64 -0.05 -2.69", "Si -0.08 -2.77 -2.69", "Si -1.44 1.31 -3.84", "Si 1.28 4.03 -3.84", "Si -4.16 -1.41 -3.84", "Si 4.00 1.31 -4.02", "Si -1.44 -4.13 -4.02", "Si 1.28 -1.41 -4.02", "Si -0.10 -0.02 -5.29"]}, "run_times": ["r²SCAN relaxation in VASP (192 atoms): 1,240 s on 32 vCPUs (AMD EPYC).", "single points of a free atom or molecule in VASP, in several spin states (r²SCAN) (1 atoms): 32 s on 16 vCPUs (AMD EPYC).", "a leg of a r²SCAN trajectory in VASP, 6 runs (193 atoms): 4,688 to 7,560 s each on 32 vCPUs (AMD EPYC, Intel Xeon).", "single points in VASP (r²SCAN, r²SCAN+rVV10, PBEsol, RPBE), 3 runs (192 to 193 atoms): 563 to 968 s each on 32 vCPUs (AMD EPYC, Intel Xeon).", "single points of a free atom or molecule in VASP, in several spin states (r²SCAN, r²SCAN+rVV10, PBEsol, RPBE) (1 atoms): 54 s on 16 vCPUs (AMD EPYC).", "r²SCAN relaxation in VASP, after an impact (192 atoms): 2,388 s on 32 vCPUs (Intel Xeon).", "single point in VASP (r²SCAN), 2 runs (192 atoms): 621 to 712 s each on 32 vCPUs (AMD EPYC).", "r²SCAN single point in VASP, with Bader's charges by critic2 (192 atoms): 284 s on 32 vCPUs (AMD EPYC)."]}